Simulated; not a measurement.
{"formula": "FrHgF5", "space_group": "Imma", "property": "plasma frequency and Fermi velocity", "method": {"name": "r²SCAN", "program": "The DFT code and BoltzTraP2 26.3.1", "known_error": "In our tests on 28 metals, its plasma frequencies missed the measured ones by 13% in the median and were mostly too high, most of all in the magnets Fe and FeSn, at 1.7 and 2.6 times the measured."}, "notes": ["BoltzTraP2 interpolated the bands from 308 irreducible k-points. The sums over the Fermi surface are at 300 K, without spin–orbit coupling. The plasma frequency is Drude's, unscreened. All electrons are taken to have one mean free path λ, which isn't calculated. Correlations that make electrons heavier are left out.", "These are the figures of the magnetic order that is given, and can change much with that order.", "The remaining notes are on the crystal's structure and ground state.", "Nearly all the compounds of Fr from which the hull is built are copies of like elements' compounds, so a missing competing phase is likelier than usual.", "Without a U, r²SCAN can turn an insulating oxide or halide with moments into a metal.", "r²SCAN can give a metal moments that are too large, or that the real one lacks, and can choose the wrong order."], "caution": "The crystal's structure or ground state is in some doubt; see the notes after the results.", "values": {"plasma_frequency_eV": 0.8, "rms_fermi_velocity_1e5_m_per_s": 1.12, "resistivity_times_mean_free_path_1e-16_ohm_m2": 95.2, "lowest_plasma_frequency_eV": 0.52, "highest_plasma_frequency_eV": 1.16, "resistivity_times_mean_free_path_along_best_axis_1e-16_ohm_m2": 50.2, "resistivity_times_mean_free_path_along_worst_axis_1e-16_ohm_m2": 187, "spin_polarisation_of_current_percent": -50}, "structure": {"cell": {"a": 8.098, "b": 9.128, "c": 8.11}, "sites": [["Fr", "4e", 0, 0.25, 0.4541], ["Hg", "4a", 0, 0, 0], ["F", "4e", 0, 0.25, 0.082], ["F", "8f", 0.2403, 0, 0], ["F", "8h", 0, 0.0495, 0.767]], "relaxed_in": "r²SCAN", "starting_structure": "a guess, made by putting other elements into another crystal's structure, with its cell estimated from like compounds, by learned potentials and a fit to DFT's volumes"}, "ground_state": {"method": "r²SCAN", "program": "dft", "energy_above_hull_meV_per_atom": 3, "magnetic_order": "ferromagnetic", "kind_of_order_is_decided_in_this_method": false}, "notes_on_the_results": {"notes": ["The plasma frequency is 1.16 eV along b, 0.56 along a and 0.52 along c, with a root mean square of 0.80.", "The resistivity times λ is 50.2 × 10⁻¹⁶ Ω m² along b, 160 along a and 187 along c, with a harmonic mean of 95.2.", "The mean plasma frequency is 0.40 eV for the majority spin and 0.70 eV for the minority spin, which add in squares. In these sums the two spins have 0.14 and 0.28 states per eV and atom, with root-mean-square velocities of 0.96 and 1.19 × 10⁵ m/s. With one relaxation time, the current's spin polarisation is 50%, in favour of the minority spin.", "The remaining notes are on the crystal's structure and ground state.", "The crystal's relaxation moved far from the starting structure.", "The magnetic order is undecided, since the lowest states are too close to rank with confidence.", "Spin–orbit coupling takes the ground state's density of states at the Fermi level from 0.42 to 0.31 per eV per atom."]}, "run_times": {"this_property": ["r²SCAN single point with band energies, 5 runs (14 atoms, 288 k-points, spin-polarised): from 87 s (bands at 125 k-points) to 3.4 min (bands at 320 k-points) on 16 vCPUs (Intel Xeon), summing to 12 min.", "BoltzTraP2, band interpolation and Boltzmann transport, 3 runs (14 atoms, 6 bands): from 4 s (51 irreducible k-points) to 4 s (308 irreducible k-points) on 4 vCPUs (AMD EPYC), summing to 12 s.", "Together these used 3.2 vCPU-hours."]}}